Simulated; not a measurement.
{"reaction": "AlCl3 + (CH3)2NNH2 → Al(CH3N(CH3)NH)Cl2 + HCl", "what": "Protolysis in the gas: the CH3N(CH3)NH of (CH3)2NNH2 takes the place of Cl on Al, and that leaves with its H.", "about": "One reaction of two uncharged molecules in the gas. The first is a precursor for atomic layer or chemical vapour deposition, a fragment of one or the product of its earlier exchanges, and the other a co-reactant, etchant, by-product or radical that it may meet. Such reactions run where doses overlap, and are only analogues of those on a surface. The reaction was listed by rule, so the same pair may react faster in another way, and its molecules may never have been made. Each is taken as a monomer, though some, such as BH3 and many of Al's, dimerise. Formulas show which atoms are joined, and no multiple bonds.", "method": {"program": "PySCF 2.15.1, in Gaussian basis sets with density fitting. Elements beyond Kr have scalar-relativistic core potentials, and lighter ones no relativity.", "search": "The learned potential OrbMol-v2 searched each molecule's shapes, conformers and spins. It sought the path from random guesses with the bonds half made, and by drawing the free molecules together, and followed each saddle down on both sides. Isomers of one complex are taken to interconvert freely.", "structures": "The lowest few forms of each molecule and the lowest path's saddles were relaxed in ωB97X-D3(BJ), in def2-TZVP with def2-SVP on C and H. So were that path's intermediates, and the reactants' complex and the deepest one where the potential binds them by over 34 kJ/mol, in one whole spin. That functional also gave the harmonic vibrations (by finite differences), the dipoles, the Mayer bond orders and the Hirshfeld charges, whose free atoms are spherical, spin-restricted Hartree–Fock ones.", "energies": "Single points on those structures in def2-TZVPD, with no counterpoise correction. ωB97M-V is the main method, and each molecule has the spin that is lowest in it. Open shells are unrestricted, and so is a singlet saddle, pair's complex or molecule with a partly filled d shell, where ωB97X-D3(BJ) finds that lower. Those states were tested for stability only in that functional, from which the others start. The d⁰ molecules of Cr, Ru and Os were tested too, unless a doubt says otherwise, but are taken as open shells only where all four functionals prefer that by 8 kJ/mol or more, since exact exchange favours it. Other singlet molecules are restricted and untested. r²SCAN has no exact exchange, and usually puts barriers too low. Spin–orbit coupling is left out, but for the levels of free O, OH and halogen atoms, which are from separate first-order PBE0 runs in our DFT code.", "CCSD(T)": "On restricted Hartree–Fock orbitals with a frozen core, in def2-TZVPP, plus MP2's change on going to def2-QZVPP. It isn't extrapolated to a complete basis. Transition metals' outer s and p shells, and the d shells of Ga to Br and In to I, are correlated in these valence bases with no counterpoise correction, which overbinds their saddles and complexes (by up to 26 kJ/mol, or 39%, in a few tests in MP2).", "thermal_terms": "Ideal gases at 1 bar, of rigid rotors with unscaled harmonic vibrations, each in one conformer. The entropy of modes under about 100 cm⁻¹ is damped by Grimme's formula. All the methods share these terms.", "rates": "Transition-state theory from the free reactants over each saddle, with Eckart's tunnelling. That is in series with their meeting, as hard spheres 5 Å across, and with the products' parting, by detailed balance with such a meeting (or for a single product, with its falling apart at kT/h). They're forward rates, in the limit of high pressure, with any complex in a steady state. An error of 10 kJ/mol changes one eightfold at 300 °C. The shared entropies' error can be tenfold too, and isn't in the spread."}, "known_errors": ["Against measurements on small molecules, ωB97M-V missed three of our five marks. Its reaction enthalpies are off by 7 kJ/mol on average (8%) in 27 cases with no transition metal, which passed, and by 20 (24%) in 14 with one, which missed. Its 16 rates of abstraction are off threefold on average, which passed. Its 12 other rates are off twentyfold, and their changes between like cases by 106%, which missed. The worst are its only two of transition metals: Ti(NMe2)4 with NH3 is ten million times too slow, for no known reason, and Fe(CO)4 with H2, which changes spin, 20,000 times too fast. Its 20 activation energies are off by 7 kJ/mol (42%), which missed. In that order CCSD(T), which lacks that Ti case, is off by 6%, 16%, elevenfold, eightfold and 21%. Four more cases have no calculated rate. Nearly all the rates are of silanes and germanes, and none is of Mo, W, Ru, Rh or Ir, nor of an exchange between centres, a silylation, an addition to an oxo or a transfer of O.", "In 47 random cases with a rate, most of them small, a separate search from other random starts gave one over ten times higher in 1 (2%), by 300,000 times, and over ten times lower in 2.", "DFT refines only the potential's lowest saddle for a stage, unless that fails. "], "molecules": {"AlCl3": {"spin": "singlet", "reacting_bonds": ["Al–Cl 2.07 Å, order 1.27"], "charges_e": ["Al +0.54"], "dipole_D": 0.0, "symmetry_number": 6}, "(CH3)2NNH2": {"spin": "singlet", "reacting_bonds": ["H–N 1.01 Å, order 0.99"], "dipole_D": 1.7, "symmetry_number": 1}, "Al(CH3N(CH3)NH)Cl2": {"spin": "singlet", "reacting_bonds": ["Al–N 1.79 Å, order 0.96; summed over that group's 2 donor atoms, 1.52"], "charges_e": ["Al +0.48"], "dipole_D": 4.97, "symmetry_number": 1}, "HCl": {"spin": "singlet", "reacting_bonds": ["H–Cl 1.28 Å, order 0.99"], "dipole_D": 1.26, "symmetry_number": 1}}, "reaction_enthalpy_at_298_K_kJ_mol": {"ωB97M-V": 28.3, "PW6B95-D3(BJ)": 28.7, "PBE0-D3(BJ)": 31.5, "r²SCAN-D4": 28.6, "CCSD(T)": 25.0, "range": "6.5 kJ/mol, 23% of their mean size", "signs": "agree"}, "of_which_zero_point_kJ_mol": -12.7, "reaction_entropy_at_298_K_J_mol_K": -21.4, "ωB97M-V_reaction_free_energy_at_1_bar_kJ_mol": {"100 °C": 36.5, "200 °C": 38.8, "300 °C": 40.8, "400 °C": 42.7}, "paths": [{"whole_spin": "singlet", "tries": 64, "path": "The lowest found. A lower one may exist.", "stages": [{"no_barrier": "On the potential the free products can fall together into the reactants' complex with no barrier. ωB97X-D3(BJ) single points at 20 places on that approach, from +32 to -215 kJ/mol over those molecules in their lowest spins, show none over 4 kJ/mol, though one between two of them wouldn't show, and that functional and basis tend to bind more than ωB97M-V does."}], "lowest_complexes_found": [{"what": "the reactants' complex", "enthalpy_over_the_free_reactants_at_298_K_kJ_mol": {"ωB97M-V": -180.8, "PW6B95-D3(BJ)": -176.8, "PBE0-D3(BJ)": -178.9, "r²SCAN-D4": -179.4, "range": "4.0 kJ/mol, 2% of their mean size", "signs": "agree"}, "entropy_at_298_K_J_mol_K": -179.4, "parting": ["Al–Cl 2.12 Å, order 1.11", "H–N 1.02 Å, order 0.96"], "forming": ["Al–N 1.99 Å, order 0.63; summed over that group's 2 donor atoms, 0.68", "H–Cl 2.77 Å, order 0.03"], "charge_on_the_first_reactants_atoms_e": -0.34}]}], "rates": {"no_saddle": "The methods enter only by the reaction's free energy, so their agreement says nothing of the rate's error.", "°C": [100, 200, 300, 400], "log10_rate_constant_cm3_per_molecule_and_s": {"ωB97M-V": [-14.5, -13.6, -13.0, -12.6], "PW6B95-D3(BJ)": [-14.6, -13.7, -13.0, -12.6], "PBE0-D3(BJ)": [-15.0, -14.0, -13.3, -12.8], "r²SCAN-D4": [-14.5, -13.7, -13.0, -12.6], "CCSD(T)": [-14.0, -13.3, -12.7, -12.3], "range": [1.0, 0.7, 0.6, 0.5]}, "ωB97M-V_log10_chance_per_collision": [-5.0, -4.2, -3.6, -3.2], "ωB97M-V_limited_at_300_°C_by": "the products' parting, so this is only a ceiling, and the need to line up can make the real rate far lower"}, "doubts": ["Some of these results are doubtful; see the notes after them."], "notes_on_the_results": {"doubts": ["At 100 °C and 1 bar a complex's free energy in ωB97M-V is 113 kJ/mol under both the free reactants' and the products'. So once collisions have cooled it the pair can be held there, and the products may come far more slowly than this rate, which counts only free reactants."]}, "run_times": ["search over shapes, conformers and spins, with the learned potential OrbMol-v2, 4 runs (2 to 14 atoms): 10 to 63 s each on 4 vCPUs (AMD EPYC, Intel Xeon).", "ωB97X-D3(BJ) relaxations and vibrations, and single points in four functionals, in PySCF, 3 runs (2 to 12 atoms): 8 to 291 s each on 4 vCPUs (AMD EPYC).", "ωB97X-D3(BJ) relaxations and vibrations, and single points in four functionals, in PySCF (14 atoms): 682 s on 8 vCPUs (AMD EPYC).", "search for a reaction's path, with the learned potential OrbMol-v2 (16 atoms): 394 s on 16 vCPUs (AMD EPYC).", "ωB97X-D3(BJ) single points along a path, in PySCF (16 atoms): 368 s on 8 vCPUs (AMD EPYC).", "ωB97X-D3(BJ) relaxation of a complex, its vibrations, and single points in four functionals, in PySCF (16 atoms): 1,059 s on 8 vCPUs (AMD EPYC).", "CCSD(T) in a triple-zeta basis, and MP2 in that and a quadruple-zeta one, in PySCF, 2 runs (2 to 4 atoms): 4 to 81 s each on 4 vCPUs (AMD EPYC).", "CCSD(T) in a triple-zeta basis, and MP2 in that and a quadruple-zeta one, in PySCF (12 atoms): 357 s on 8 vCPUs (AMD EPYC).", "CCSD(T) in a triple-zeta basis, and MP2 in that and a quadruple-zeta one, in PySCF (14 atoms): 856 s on 16 vCPUs (AMD EPYC)."]}